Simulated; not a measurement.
{"reaction": "SiH2F2 + H2 → SiH3F + HF", "what": "Hydrogenolysis in the gas: one H of H2 takes the place of F on Si, and that leaves with the other.", "about": "One reaction of two uncharged molecules in the gas. The first is a precursor for atomic layer or chemical vapour deposition, a fragment of one or the product of its earlier exchanges, and the other a co-reactant, etchant, by-product or radical that it may meet. Such reactions run where doses overlap, and are only analogues of those on a surface. The reaction was listed by rule, so the same pair may react faster in another way, and its molecules may never have been made. Each is taken as a monomer, though some, such as BH3 and many of Al's, dimerise. Formulas show which atoms are joined, and no multiple bonds.", "method": {"program": "PySCF 2.15.1, in Gaussian basis sets with density fitting. Elements beyond Kr have scalar-relativistic core potentials, and lighter ones no relativity.", "search": "The learned potential OrbMol-v2 searched each molecule's shapes, conformers and spins. It sought the path from random guesses with the bonds half made, and by drawing the free molecules together, and followed each saddle down on both sides. Isomers of one complex are taken to interconvert freely.", "structures": "The lowest few forms of each molecule and the lowest path's saddles were relaxed in ωB97X-D3(BJ), in def2-TZVP with def2-SVP on C and H. So were that path's intermediates, and the reactants' complex and the deepest one where the potential binds them by over 34 kJ/mol, in one whole spin. That functional also gave the harmonic vibrations (by finite differences), the dipoles, the Mayer bond orders and the Hirshfeld charges, whose free atoms are spherical, spin-restricted Hartree–Fock ones.", "energies": "Single points on those structures in def2-TZVPD, with no counterpoise correction. ωB97M-V is the main method, and each molecule has the spin that is lowest in it. Open shells are unrestricted, and so is a singlet saddle, pair's complex or molecule with a partly filled d shell, where ωB97X-D3(BJ) finds that lower. Those states were tested for stability only in that functional, from which the others start. The d⁰ molecules of Cr, Ru and Os were tested too, unless a doubt says otherwise, but are taken as open shells only where all four functionals prefer that by 8 kJ/mol or more, since exact exchange favours it. Other singlet molecules are restricted and untested. r²SCAN has no exact exchange, and usually puts barriers too low. Spin–orbit coupling is left out, but for the levels of free O, OH and halogen atoms, which are from separate first-order PBE0 runs in our DFT code.", "CCSD(T)": "On restricted Hartree–Fock orbitals with a frozen core, in def2-TZVPP, plus MP2's change on going to def2-QZVPP. It isn't extrapolated to a complete basis. Transition metals' outer s and p shells, and the d shells of Ga to Br and In to I, are correlated in these valence bases with no counterpoise correction, which overbinds their saddles and complexes (by up to 26 kJ/mol, or 39%, in a few tests in MP2).", "thermal_terms": "Ideal gases at 1 bar, of rigid rotors with unscaled harmonic vibrations, each in one conformer. The entropy of modes under about 100 cm⁻¹ is damped by Grimme's formula. All the methods share these terms.", "rates": "Transition-state theory from the free reactants over each saddle, with Eckart's tunnelling. That is in series with their meeting, as hard spheres 5 Å across, and with the products' parting, by detailed balance with such a meeting (or for a single product, with its falling apart at kT/h). They're forward rates, in the limit of high pressure, with any complex in a steady state. An error of 10 kJ/mol changes one eightfold at 300 °C. The shared entropies' error can be tenfold too, and isn't in the spread."}, "known_errors": ["Against measurements on small molecules, ωB97M-V missed three of our five marks. Its reaction enthalpies are off by 7 kJ/mol on average (8%) in 27 cases with no transition metal, which passed, and by 20 (24%) in 14 with one, which missed. Its 16 rates of abstraction are off threefold on average, which passed. Its 12 other rates are off twentyfold, and their changes between like cases by 106%, which missed. The worst are its only two of transition metals: Ti(NMe2)4 with NH3 is ten million times too slow, for no known reason, and Fe(CO)4 with H2, which changes spin, 20,000 times too fast. Its 20 activation energies are off by 7 kJ/mol (42%), which missed. In that order CCSD(T), which lacks that Ti case, is off by 6%, 16%, elevenfold, eightfold and 21%. Four more cases have no calculated rate. Nearly all the rates are of silanes and germanes, and none is of Mo, W, Ru, Rh or Ir, nor of an exchange between centres, a silylation, an addition to an oxo or a transfer of O.", "In 47 random cases with a rate, most of them small, a separate search from other random starts gave one over ten times higher in 1 (2%), by 300,000 times, and over ten times lower in 2.", "DFT refines only the potential's lowest saddle for a stage, unless that fails. "], "molecules": {"SiH2F2": {"spin": "singlet", "reacting_bonds": ["Si–F 1.59 Å, order 1.12"], "charges_e": ["Si +0.53"], "dipole_D": 1.51, "symmetry_number": 2}, "H2": {"spin": "singlet", "reacting_bonds": ["H–H 0.76 Å, order 1.00"], "dipole_D": 0.0, "symmetry_number": 2}, "SiH3F": {"spin": "singlet", "reacting_bonds": ["Si–H 1.48 Å, order 0.95"], "charges_e": ["Si +0.43"], "dipole_D": 1.32, "symmetry_number": 3}, "HF": {"spin": "singlet", "reacting_bonds": ["H–F 0.93 Å, order 0.97"], "dipole_D": 1.9, "symmetry_number": 1}}, "reaction_enthalpy_at_298_K_kJ_mol": {"ωB97M-V": 140.1, "PW6B95-D3(BJ)": 140.0, "PBE0-D3(BJ)": 131.4, "r²SCAN-D4": 147.1, "CCSD(T)": 140.5, "range": "15.7 kJ/mol, 11% of their mean size", "signs": "agree"}, "of_which_zero_point_kJ_mol": 9.9, "reaction_entropy_at_298_K_J_mol_K": 19.0, "ωB97M-V_reaction_free_energy_at_1_bar_kJ_mol": {"100 °C": 133.1, "200 °C": 131.4, "300 °C": 130.0, "400 °C": 128.6}, "paths": [{"whole_spin": "singlet", "tries": 192, "path": "The lowest found. A lower one may exist.", "stages": [{"saddle_between": "the reactants' complex and the products' complex, by descents in DFT", "imaginary_mode_cm-1": "1035i", "enthalpy_over_the_free_reactants_at_298_K_kJ_mol": {"ωB97M-V": 241.1, "PW6B95-D3(BJ)": 239.6, "PBE0-D3(BJ)": 227.1, "r²SCAN-D4": 231.7, "CCSD(T)": 256.3, "range": "29.2 kJ/mol, 12% of their mean size", "signs": "agree"}, "of_which_zero_point_kJ_mol": 11.9, "entropy_at_298_K_J_mol_K": -112.6, "parting": ["Si–F 1.93 Å, order 0.54", "H–H 0.97 Å, order 0.45"], "forming": ["Si–H 1.68 Å, order 0.50", "H–F 1.22 Å, order 0.34"], "other_bonds_between_the_two": ["Si–H 1.77 Å, order 0.21"], "charge_on_the_first_reactants_atoms_e": -0.11, "structure_Å": "F 0.00 0.00 0.00; Si -1.26 -0.30 -1.43; H -1.37 -1.71 -1.02; H -0.27 0.19 -2.39; F -2.65 -0.08 -2.24; H -1.89 0.84 -0.36; H -1.03 0.64 0.05"}]}], "rates": {"°C": [100, 200, 300, 400], "log10_rate_constant_cm3_per_molecule_and_s": {"ωB97M-V": [-45.7, -38.6, -33.9, -30.6], "PW6B95-D3(BJ)": [-45.5, -38.4, -33.8, -30.5], "PBE0-D3(BJ)": [-43.8, -37.0, -32.6, -29.5], "r²SCAN-D4": [-44.4, -37.5, -33.0, -29.9], "CCSD(T)": [-47.8, -40.3, -35.3, -31.8], "range": [4.0, 3.3, 2.7, 2.3]}, "ωB97M-V_log10_chance_per_collision": [-36.9, -29.8, -25.2, -21.9], "ωB97M-V_limited_at_300_°C_by": "a saddle", "ωB97M-V_tunnelling_factor_at_the_highest_saddle": [2.1, 1.6, 1.4, 1.2]}, "run_times": ["search over shapes, conformers and spins, with the learned potential OrbMol-v2, 4 runs (2 to 5 atoms): 12 to 14 s each on 4 vCPUs (AMD EPYC, Intel Xeon).", "ωB97X-D3(BJ) relaxations and vibrations, and single points in four functionals, in PySCF, 4 runs (2 to 5 atoms): 8 to 47 s each on 4 vCPUs (AMD EPYC).", "search for a reaction's path, with the learned potential OrbMol-v2, 2 runs (7 atoms): 122 to 190 s each on 16 vCPUs (AMD EPYC).", "ωB97X-D3(BJ) saddle search and vibrations, and single points in four functionals, in PySCF (7 atoms): 394 s on 4 vCPUs (Intel Xeon).", "CCSD(T) in a triple-zeta basis, and MP2 in that and a quadruple-zeta one, in PySCF, 5 runs (2 to 7 atoms): 4 to 127 s each on 4 vCPUs (AMD EPYC, Intel Xeon)."]}